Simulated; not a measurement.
{"series": "Pairs of an interstitial H with a defect on a site of O in cuprite Cu2O, at the charge -1", "what_changes": "the partner", "about": "These values are gathered from the members' own records, and the series may have further members that aren't given here. A pair of members is compared in the methods that have both. The methods disagree on it if two put it in opposite orders, each by more than any stated margin, and it's otherwise too close to tell if one is within that margin. Signs are counted likewise. A percentage is null where the mean size is within the margin. Agreement between methods doesn't show that they're right.", "quantities": [{"quantity": "the relaxation volume with the Fermi level tied to the valence band's edge, in Å³", "methods_and_checks": ["Plane-wave PAW DFT, from supercells' stresses, with each method on its own lattice. Against measurements, and as a share of their mean size, HSE06 missed the volumes of 12 dopants in Si, Ge, GaAs and diamond by 20% on average, the pressure shifts of 16 levels in Si, Ge, GaAs and InP by 19%, and the traceless dipoles of 6 defects in Si and diamond by 26%, with every clear sign right. Most of those levels' shifts are largely the band's own. No other host was checked, and so no oxide or nitride."], "members": [{"member": "Cl on a site of O", "HSE06": 1.5, "DD-r²SCAN": -2.3, "r²SCAN": -4.5, "HSEsol": -1.5}, {"member": "a vacancy of O", "HSE06": -15.4, "DD-r²SCAN": -16.9, "r²SCAN": -17.8}], "agreement": {"margin": 0.7, "all methods": {"on_each_member's_sign": {"agree": 1, "disagree": 1}, "on_each_pair's_order": {"agree": 1, "disagree": 0}}, "DD-r²SCAN against HSE06": {"on_each_member's_sign": {"agree": 1, "disagree": 1}, "on_each_pair's_order": {"agree": 1, "disagree": 0}, "mean_difference": -2.65, "mean_absolute_difference_as_percent_of_the_mean_size": 31.4, "mean_absolute_difference_in_changes_between_members_as_percent_of_their_mean_size": 13.6}, "r²SCAN against HSE06": {"on_each_member's_sign": {"agree": 1, "disagree": 1}, "on_each_pair's_order": {"agree": 1, "disagree": 0}, "mean_difference": -4.2, "mean_absolute_difference_as_percent_of_the_mean_size": 49.7, "mean_absolute_difference_in_changes_between_members_as_percent_of_their_mean_size": 21.3}}}]}